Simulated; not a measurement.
{"material": "Fm-3m Ir(111) on Immm Sr₂PdO₃(001)", "family": "metals on semiconductors and insulators", "design": {"substrate": "Sr2PdO3", "film": "Ir", "fit": 1}, "method": "One abrupt interface between two stoichiometric slabs in vacuum, at 0 K, with the film strained to the substrate. Indices are on the axes of each space group's standard setting. Each crystal was relaxed beforehand in r²SCAN+rVV10 in VASP. The learned potential PET-MAD ranked its faces and endings, and with D3 chose the arrangement, and but for magnetic metals and some other magnets set the film's thinning and inner displacements and each slab's far face, which DFT holds as they are. r²SCAN+rVV10 in our DFT code (PAW, 480 eV, dipole correction) relaxed up to 6 Å on each side of the interface, and the same atoms of each slab alone, for up to three pairs of endings. The values are those of the pair with the highest work of separation less the cost of its two cuts, which is the potential's less what the bare slabs gain in DFT. Band edges are those of the unstrained bulk crystals in HSE06, plus any spin–orbit shift from r²SCAN in VASP, lined up by the atoms' potentials in each slab's middle, and followed to the interface along any field there.", "check_against_measurements": {"summary": "The barriers were compared with published measurements on 249 pairs, whatever face was measured and with a pair's two barriers related by its measured gap, and were 0.45 eV off for electrons and 0.53 for holes (root mean square), with the largest misses on wide gaps. Their differences between two substrates under one metal beat predicting none, though for electrons only narrowly without the gaps of over 5 eV, but those between two metals on one substrate didn't: they were 0.44 eV off against 0.38, though 70% of those measured at 0.2 eV or more had the right sign. The works were compared with those of 62 pairs, mostly from liquid drops on ceramics or glass and then raised by 28% (the median by which the solid metals' calculated surface energies exceed their liquids' measured surface tensions), and were 0.76 J/m² too high on average, most of all on nitrides, SiC and diamond, and their differences were worse than predicting none (1.04 against 0.54 J/m²). The dipole is unchecked. Where two metals' barriers were calculated to differ by 0.65 eV or more, the measured difference was typically a third of that, so a ranking of metals is the calculation's, and may not hold in real contacts. The 25 electron barriers that were calculated at 0.6 eV or less, with 1.5 eV or more for holes, were 0.5 eV too low on average. About a fifth of the library was added after this comparison: most of its magnets, ordered alloys and semimetals, every crystal of over 24 atoms, and those with Pr, Nd or a noble gas. Eleven electron barriers with those metals, seven of them Cr's, were then 0.77 eV off, or 0.43 without Cr on BN, which was 2.2 eV too low. Three more were stopped unfinished.", "properties": {"electron barrier": {"bar": "missed, with an error in a change of substrate of 0.63 eV, against a bar of 0.40 and 1.31 for predicting no change", "least_change_taken_as_resolved": "0.65 eV"}, "hole barrier": {"bar": "missed, with an error in a change of substrate of 0.80 eV, against a bar of 0.40 and 1.71 for predicting no change", "least_change_taken_as_resolved": "0.8 eV"}}, "failed": {"a barrier's change between two metals on one substrate": "an error of 0.44 eV, against a bar of 0.40 and 0.38 for predicting no change", "work of separation": "an error in a change of 1.04 J/m², against a bar of 0.45 and 0.54 for predicting no change"}}, "known_limit": "Against measurements of liquid metals on crystals with a gap, this method's works of separation did worse than predicting no change. They are those of ideal, clean faces, and can be many times the measured ones, above all on diamond, SiC and nitrides. Our DFT code often warns that a k-mesh, which is shifted off Γ, lacks the crystal's symmetry. For 107 bulk crystals with that warning, the HSE06 gaps were within 0.1 eV of VASP's. Its effect on the slabs is untested.", "warnings": ["Nothing tests how far the two crystals would react in time, or whether this interface could be grown. Other faces, endings or oxygen contents can give very different values."], "caution": "Some of these results are doubtful; see the notes after them.", "substrate": {"formula": "Sr2PdO3", "space_group": "Immm", "lattice_lengths_A": [3.518, 3.992, 12.779], "face": "(001)", "cells_in_the_ending": 1, "outer_planes_before_relaxing": "SrO, PdO at 2.0 Å", "on_the_relaxed_bare_face": "each element's outermost atom lies at a depth of 0.0 Å for O, 0.2 Å for Sr and 2.0 Å for Pd", "hse06_gap_eV": 2.03, "r2scan_rvv10_gap_without_spin_orbit_coupling_eV": 0.57, "spin_orbit_coupling_included": true, "bare_ionisation_energy_eV": 3.89, "bare_electron_affinity_eV": 1.86}, "film": {"formula": "Ir", "space_group": "Fm-3m", "lattice_lengths_A": [3.833, 3.833, 3.833], "face": "(111)", "cells_in_the_ending": 1, "outer_planes_before_relaxing": "Ir, Ir at 2.2 Å", "note": "The lattice lengths are the unstrained crystal's, and the bare levels the strained film's.", "bare_work_function_eV": 5.64}, "fit": "9 cells of Ir(111) on 4 of Sr₂PdO₃(001), with [1-10] along [010], in 56.2 Å² and 150 atoms; the film is strained by −0.1% and −1.8% in the plane and +0.6% along its normal", "values": {"electron_barrier_eV": 1.12, "hole_barrier_eV": 0.91, "work_of_separation_J_per_m2": 0.98, "shortest_distance_across_A": 3.04, "interface_dipole_eV": 2.66}, "standard_errors": {"electron_barrier_eV": 0.2, "hole_barrier_eV": 0.2, "interface_dipole_eV": 0.2}, "definitions": {"electron_barrier_eV": "The substrate's conduction edge less the Fermi level.", "hole_barrier_eV": "The Fermi level less the substrate's valence edge.", "work_of_separation_J_per_m2": "The energy to part the interface into two relaxed slabs, with the film still strained.", "shortest_distance_across_A": "The shortest distance between an atom of the substrate and one of the film.", "interface_dipole_eV": "How far joining raises the film's levels against the substrate's, from where a common vacuum level puts them.", "standard_errors": "Rough allowances for tied endings, a field in a slab, charge in r²SCAN's bands or a semimetal's gap on the k-mesh. They aren't statistical, and leave out the method's own error."}, "search": ["the learned potential PET-MAD, with D3's dispersion, relaxed 32 placings, and has a work of separation of 1.18 J/m² for this one", "Sr₂PdO₃ ends, before relaxing and in one cell of its face, in SrO, PdO at 2.0 Å"], "other_endings": [], "bonding": "shortest distance across 3.04 Å (Ir–O, the film's atom first); contacts within 1.17 times their covalent radii and 0.7 Å of both atoms' shortest: Ir–Sr 17.8 per nm² at 3.17–3.89 Å", "structure": {"cell_A": [[0.0, 7.985, 0.0], [-7.037, -3.992, 0.0], [0.0, 0.0, 50.4]], "symbols": "O Sr Pd O Sr O O Sr Pd O Sr O O Sr Pd O Sr O O Sr Pd O Sr O O Sr Pd O Sr O O Sr Pd O Sr O O Sr Pd O Sr O O Sr Pd O Sr O O Sr Pd O Sr O O Sr Pd O Sr O O Sr Pd O Sr O O Sr Pd O Sr O O Sr Pd O Sr O O Sr Pd O Sr O O Sr Pd O Sr O O Sr Pd O Sr O Ir Ir Ir Ir Ir Ir Ir Ir Ir Ir Ir Ir Ir Ir Ir Ir Ir Ir Ir Ir Ir Ir Ir Ir Ir Ir Ir Ir Ir Ir Ir Ir Ir Ir Ir Ir Ir Ir Ir Ir Ir Ir Ir Ir Ir Ir Ir Ir Ir Ir Ir Ir Ir Ir", "substrate_atoms": 96, "positions_from_the_learned_potential_A": [[-1.76, 2.0, 6.56], [-0.0, 7.98, 6.7], [-1.76, 1.99, 8.6], [-1.77, 3.99, 8.51], [-3.52, 3.99, 10.46], [-1.76, 1.99, 10.65], [-3.52, 3.99, 12.92], [-1.76, 2.0, 13.09], [-3.52, 3.99, 14.97], [-3.52, 2.0, 14.97], [-1.76, 2.0, 16.85], [-3.52, 3.99, 17.02], [-1.76, 2.0, 19.31], [-0.0, 0.0, 19.48], [-1.76, 2.0, 21.36], [-1.76, 3.99, 21.36], [-3.52, 3.99, 23.24], [-1.76, 2.0, 23.41], [-3.53, 0.0, 25.68], [-1.75, 2.0, 25.89], [-3.56, -0.01, 27.74], [-3.44, 2.0, 27.81], [-1.75, 1.99, 29.72], [-0.02, 0.01, 29.74], [-1.76, 5.99, 6.56], [-0.0, 3.99, 6.7], [-1.76, 5.99, 8.6], [-1.77, -0.0, 8.51], [-3.52, -0.0, 10.46], [-1.76, 5.99, 10.65], [-3.52, -0.0, 12.92], [-1.76, 5.99, 13.09], [-3.52, -0.0, 14.97], [-3.52, 5.99, 14.97], [-1.76, 5.99, 16.85], [-3.52, -0.0, 17.02], [-1.76, 5.99, 19.31], [-0.0, 3.99, 19.48], [-1.76, 5.99, 21.36], [-1.76, -0.0, 21.36], [-3.52, -0.0, 23.24], [-1.76, 5.99, 23.41], [-3.53, 3.99, 25.69], [-1.74, 5.99, 25.89], [-3.57, 3.99, 27.75], [-3.41, 5.99, 27.81], [-1.75, 6.01, 29.73], [-0.01, 3.99, 29.75], [-5.28, -2.0, 6.56], [-3.52, 3.99, 6.7], [-5.28, -2.0, 8.6], [-5.28, -0.0, 8.51], [-0.0, 3.99, 10.46], [-5.28, -2.0, 10.65], [-7.04, -0.0, 12.92], [-5.28, -2.0, 13.09], [-7.04, -0.0, 14.97], [-7.04, -2.0, 14.97], [-5.28, -2.0, 16.85], [-7.04, -0.0, 17.02], [-5.28, -2.0, 19.31], [-3.52, 3.99, 19.48], [-5.28, -2.0, 21.36], [-5.28, -0.0, 21.36], [-7.04, -0.0, 23.24], [-5.28, -2.0, 23.41], [-0.01, -0.0, 25.68], [-5.26, -2.0, 25.88], [-0.02, 0.0, 27.75], [-6.96, -1.99, 27.78], [-5.27, -2.0, 29.72], [-3.55, 3.99, 29.76], [-5.28, 2.0, 6.56], [-3.52, -0.0, 6.7], [-5.28, 1.99, 8.6], [-5.28, 3.99, 8.51], [-0.0, -0.0, 10.46], [-5.28, 1.99, 10.65], [-7.04, 3.99, 12.92], [-5.28, 2.0, 13.09], [-7.04, 3.99, 14.97], [-7.04, 2.0, 14.97], [-5.28, 2.0, 16.85], [-7.04, 3.99, 17.02], [-5.28, 2.0, 19.31], [-3.52, 0.0, 19.48], [-5.28, 2.0, 21.36], [-5.28, 3.99, 21.36], [-7.04, 3.99, 23.24], [-5.28, 2.0, 23.41], [-0.01, 4.0, 25.69], [-5.27, 2.0, 25.89], [-0.01, 4.0, 27.75], [-6.97, 2.0, 27.8], [-5.27, 1.98, 29.73], [-3.54, -0.0, 29.74], [-2.43, 1.59, 43.84], [-3.22, 2.92, 41.66], [-4.01, 1.59, 39.45], [-2.46, 1.59, 37.21], [-3.25, 2.92, 35.01], [-4.02, 1.58, 32.83], [-2.43, 4.25, 43.84], [-3.22, 5.58, 41.66], [-4.01, 4.25, 39.45], [-2.46, 4.25, 37.2], [-3.25, 5.57, 35.0], [-4.04, 4.24, 32.77], [-2.43, -1.08, 43.84], [-3.22, 0.26, 41.66], [-4.01, -1.07, 39.45], [-2.46, -1.08, 37.21], [-3.23, 0.25, 35.02], [-4.02, -1.07, 32.81], [-0.08, 2.92, 43.84], [-0.87, 4.25, 41.66], [-1.67, 2.92, 39.45], [-0.1, 2.91, 37.21], [-0.89, 4.24, 35.03], [-1.69, 2.92, 32.85], [-0.08, 5.58, 43.84], [-0.87, 6.91, 41.66], [-1.67, 5.58, 39.45], [-0.1, 5.58, 37.21], [-0.89, 6.91, 35.03], [-1.68, 5.57, 32.87], [-0.08, 0.25, 43.84], [-0.87, 1.59, 41.66], [-1.67, 0.26, 39.45], [-0.1, 0.25, 37.21], [-0.9, 1.58, 35.02], [-1.69, 0.25, 32.83], [-4.77, 0.25, 43.84], [-5.57, 1.59, 41.66], [-6.36, 0.26, 39.45], [-4.8, 0.26, 37.2], [-5.6, 1.58, 34.97], [-6.39, 0.25, 32.77], [-4.77, 2.92, 43.84], [-5.57, 4.25, 41.66], [-6.36, 2.92, 39.45], [-4.8, 2.91, 37.2], [-5.57, 4.24, 34.99], [-6.39, 2.92, 32.81], [-4.77, -2.41, 43.84], [-5.57, -1.08, 41.66], [-6.36, -2.4, 39.45], [-4.8, -2.41, 37.2], [-5.59, -1.08, 34.98], [-6.39, -2.41, 32.83]], "relaxed_positions_A": [[-1.76, 2.0, 6.56], [-0.0, 7.98, 6.7], [-1.76, 1.99, 8.6], [-1.77, 3.99, 8.51], [-3.52, 3.99, 10.46], [-1.76, 1.99, 10.65], [-3.52, 3.99, 12.92], [-1.76, 2.0, 13.09], [-3.52, 3.99, 14.97], [-3.52, 2.0, 14.97], [-1.76, 2.0, 16.85], [-3.52, 3.99, 17.02], [-1.76, 2.0, 19.31], [0.0, 0.0, 19.48], [-1.76, 2.0, 21.36], [-1.76, 3.99, 21.36], [-3.52, 3.99, 23.24], [-1.76, 2.0, 23.41], [-3.54, 0.0, 25.69], [-1.74, 2.0, 25.88], [-3.57, -0.0, 27.75], [-3.42, 2.0, 27.78], [-1.75, 2.0, 29.69], [-0.04, 0.0, 29.75], [-1.76, 5.99, 6.56], [-0.0, 3.99, 6.7], [-1.76, 5.99, 8.6], [-1.77, -0.0, 8.51], [-3.52, -0.0, 10.46], [-1.76, 5.99, 10.65], [-3.52, 0.0, 12.92], [-1.76, 5.99, 13.09], [-3.52, 0.0, 14.97], [-3.52, 5.99, 14.97], [-1.76, 5.99, 16.85], [-3.52, 0.0, 17.02], [-1.76, 5.99, 19.31], [0.0, 3.99, 19.48], [-1.76, 5.99, 21.36], [-1.76, 0.0, 21.36], [-3.52, 0.0, 23.24], [-1.76, 5.99, 23.41], [-3.54, 3.99, 25.69], [-1.74, 5.99, 25.88], [-3.58, 3.99, 27.76], [-3.41, 5.99, 27.78], [-1.75, 5.99, 29.7], [-0.03, 3.99, 29.76], [-5.28, -2.0, 6.56], [-3.52, 3.99, 6.7], [-5.28, -2.0, 8.6], [-5.28, -0.0, 8.51], [-0.0, 3.99, 10.46], [-5.28, -2.0, 10.65], [-7.04, 0.0, 12.92], [-5.28, -2.0, 13.09], [-7.04, 0.0, 14.97], [-7.04, -2.0, 14.97], [-5.28, -2.0, 16.85], [-7.04, 0.0, 17.02], [-5.28, -2.0, 19.31], [-3.52, 3.99, 19.48], [-5.28, -2.0, 21.36], [-5.28, 0.0, 21.36], [-7.04, 0.0, 23.24], [-5.28, -2.0, 23.41], [-0.01, -0.0, 25.69], [-5.26, -2.0, 25.87], [-0.03, -0.0, 27.75], [-6.94, -2.0, 27.77], [-5.27, -2.0, 29.69], [-3.55, 3.99, 29.77], [-5.28, 2.0, 6.56], [-3.52, -0.0, 6.7], [-5.28, 1.99, 8.6], [-5.28, 3.99, 8.51], [-0.0, -0.0, 10.46], [-5.28, 1.99, 10.65], [-7.04, 3.99, 12.92], [-5.28, 2.0, 13.09], [-7.04, 3.99, 14.97], [-7.04, 2.0, 14.97], [-5.28, 2.0, 16.85], [-7.04, 3.99, 17.02], [-5.28, 2.0, 19.31], [-3.52, 0.0, 19.48], [-5.28, 2.0, 21.36], [-5.28, 3.99, 21.36], [-7.04, 3.99, 23.24], [-5.28, 2.0, 23.41], [-0.02, 3.99, 25.69], [-5.26, 2.0, 25.87], [-0.01, 3.99, 27.75], [-6.94, 2.0, 27.78], [-5.27, 2.0, 29.7], [-3.55, -0.0, 29.76], [-2.43, 1.58, 43.83], [-3.22, 2.91, 41.65], [-4.01, 1.58, 39.44], [-2.45, 1.59, 37.21], [-3.25, 2.91, 35.0], [-4.03, 1.57, 32.81], [-2.43, 4.24, 43.83], [-3.22, 5.57, 41.65], [-4.01, 4.24, 39.44], [-2.45, 4.25, 37.21], [-3.25, 5.57, 34.99], [-4.04, 4.24, 32.77], [-2.43, -1.08, 43.83], [-3.22, 0.25, 41.65], [-4.01, -1.08, 39.44], [-2.45, -1.07, 37.21], [-3.24, 0.25, 35.01], [-4.03, -1.08, 32.8], [-0.08, 2.91, 43.83], [-0.87, 4.24, 41.65], [-1.67, 2.91, 39.44], [-0.1, 2.92, 37.21], [-0.89, 4.24, 35.01], [-1.69, 2.91, 32.83], [-0.08, 5.57, 43.83], [-0.87, 6.9, 41.65], [-1.67, 5.57, 39.44], [-0.1, 5.58, 37.22], [-0.9, 6.91, 35.01], [-1.69, 5.57, 32.84], [-0.08, 0.25, 43.83], [-0.87, 1.58, 41.65], [-1.67, 0.25, 39.44], [-0.1, 0.26, 37.21], [-0.9, 1.58, 35.0], [-1.69, 0.24, 32.82], [-4.77, 0.25, 43.83], [-5.56, 1.58, 41.65], [-6.36, 0.25, 39.44], [-4.8, 0.26, 37.2], [-5.59, 1.58, 34.97], [-6.39, 0.24, 32.77], [-4.77, 2.91, 43.83], [-5.56, 4.24, 41.65], [-6.36, 2.91, 39.44], [-4.8, 2.92, 37.21], [-5.58, 4.24, 34.98], [-6.4, 2.92, 32.8], [-4.77, -2.41, 43.83], [-5.56, -1.08, 41.65], [-6.36, -2.41, 39.44], [-4.8, -2.4, 37.21], [-5.59, -1.08, 34.98], [-6.4, -2.42, 32.81]], "largest_force_eV_per_A": 0.042}, "notes_on_the_results": {"warnings": ["The Fermi level has reached r²SCAN's own valence band, whose carriers hold it back, so the barriers are less sure. The edges are read just behind the relaxed atoms."]}, "run_times": ["structure search with the learned potential PET-MAD and D3 (150 atoms): 332 s on 16 vCPUs (AMD EPYC).", "r²SCAN+rVV10 potentials and edges of a bulk crystal in our DFT code (6 atoms): 5 s on 16 vCPUs (AMD EPYC).", "HSE06 band edges of a bulk crystal in our DFT code (6 atoms): 12 s on 16 vCPUs (AMD EPYC).", "r²SCAN+rVV10 relaxation of a slab in our DFT code, 3 runs (54 to 150 atoms): 32 to 670 s each on 16 vCPUs (AMD EPYC).", "r²SCAN+rVV10 single point of a slab in our DFT code (150 atoms): 1,049 s on 60 vCPUs (Intel Xeon).", "r²SCAN+rVV10 single point of a slab in our DFT code, 2 runs (54 to 96 atoms): 165 to 192 s each on 16 vCPUs (AMD EPYC, Intel Xeon)."]}